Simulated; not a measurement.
{"title": "A molecule breaks one of a surface atom's bonds (the etchant: CH₃F; the proton's relay: none; the surface: amorphous Si₃N₄ with 4.3 F and 4.3 NH per nm²; the site: 2; the bond: to *N (a back bond); the atom's end groups: F₃; the atom's bonds to the solid: 1; the earlier steps: 2 × HF)", "sort": "a molecule breaks one of a surface atom's bonds", "series": [{"series": "A molecule breaks one of a surface atom's bonds (the proton's relay: none; the surface: amorphous Si₃N₄ with 4.3 F and 4.3 NH per nm²; the site: 2; the bond: to *N (a back bond); the atom's end groups: F₃; the atom's bonds to the solid: 1; the earlier steps: 2 × HF)", "what_changes": "the etchant", "here": "CH₃F"}, {"series": "A molecule breaks one of a surface atom's bonds (the etchant: CH₃F; the proton's relay: none; the atom's end groups: F₃; the atom's bonds to the solid: 1; the earlier steps: 2 × HF; the kind of bond: one to the solid)", "what_changes": "the surface and its site", "here": "amorphous Si₃N₄ with 4.3 F and 4.3 NH per nm²; site 2; (*N)SiF₃; bond to *N (a back bond)"}, {"series": "A molecule breaks one of a surface atom's bonds (the etchant: CH₃F; the proton's relay: none; the surface: amorphous Si₃N₄ with 4.3 F and 4.3 NH per nm²; the site: 2; the atom's end groups at first: F; the kind of bond: one to the solid; the earlier steps' gas: HF)", "what_changes": "the number of earlier steps on that atom", "here": "2, (*N)SiF₃, bond to *N (a back bond)"}], "method": "The structures were to be converged with r²SCAN+rVV10 on a slab, in VASP 6.6.1, after any search for them with a learned potential.", "no_result": "The potential found no product of an earlier step that holds together. ", "run_times": ["search for the lowest product with the learned potential PET-MAD and D3(BJ), 2 runs (97 atoms): 354 to 442 s each on 16 vCPUs (AMD EPYC, Intel Xeon)."]}